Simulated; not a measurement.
{"material": "P6₃/mmc Zr(0001) on P6₃/m Si₃N₄(10-10)", "family": "metals on semiconductors and insulators", "design": {"substrate": "Si3N4", "film": "Zr", "fit": 1}, "method": "One abrupt interface between two stoichiometric slabs in vacuum, at 0 K, with the film strained to the substrate. Indices are on the axes of each space group's standard setting. Each crystal was relaxed beforehand in r²SCAN+rVV10 in VASP. The learned potential PET-MAD ranked its faces and endings, and with D3 chose the arrangement, and but for magnetic metals and some other magnets set the film's thinning and inner displacements and each slab's far face, which DFT holds as they are. r²SCAN+rVV10 in our DFT code (PAW, 480 eV, dipole correction) relaxed up to 6 Å on each side of the interface, and the same atoms of each slab alone, for up to three pairs of endings. The values are those of the pair with the highest work of separation less the cost of its two cuts, which is the potential's less what the bare slabs gain in DFT. Band edges are those of the unstrained bulk crystals in HSE06, plus any spin–orbit shift from r²SCAN in VASP, lined up by the atoms' potentials in each slab's middle, and followed to the interface along any field there.", "check_against_measurements": {"summary": "The barriers were compared with published measurements on 249 pairs, whatever face was measured and with a pair's two barriers related by its measured gap, and were 0.45 eV off for electrons and 0.53 for holes (root mean square), with the largest misses on wide gaps. Their differences between two substrates under one metal beat predicting none, though for electrons only narrowly without the gaps of over 5 eV, but those between two metals on one substrate didn't: they were 0.44 eV off against 0.38, though 70% of those measured at 0.2 eV or more had the right sign. The works were compared with those of 62 pairs, mostly from liquid drops on ceramics or glass and then raised by 28% (the median by which the solid metals' calculated surface energies exceed their liquids' measured surface tensions), and were 0.76 J/m² too high on average, most of all on nitrides, SiC and diamond, and their differences were worse than predicting none (1.04 against 0.54 J/m²). The dipole is unchecked. Where two metals' barriers were calculated to differ by 0.65 eV or more, the measured difference was typically a third of that, so a ranking of metals is the calculation's, and may not hold in real contacts. The 25 electron barriers that were calculated at 0.6 eV or less, with 1.5 eV or more for holes, were 0.5 eV too low on average. About a fifth of the library was added after this comparison: most of its magnets, ordered alloys and semimetals, every crystal of over 24 atoms, and those with Pr, Nd or a noble gas. Eleven electron barriers with those metals, seven of them Cr's, were then 0.77 eV off, or 0.43 without Cr on BN, which was 2.2 eV too low. Three more were stopped unfinished.", "properties": {"electron barrier": {"bar": "missed, with an error in a change of substrate of 0.63 eV, against a bar of 0.40 and 1.31 for predicting no change", "least_change_taken_as_resolved": "0.65 eV"}, "hole barrier": {"bar": "missed, with an error in a change of substrate of 0.80 eV, against a bar of 0.40 and 1.71 for predicting no change", "least_change_taken_as_resolved": "0.8 eV"}}, "failed": {"a barrier's change between two metals on one substrate": "an error of 0.44 eV, against a bar of 0.40 and 0.38 for predicting no change", "work of separation": "an error in a change of 1.04 J/m², against a bar of 0.45 and 0.54 for predicting no change"}}, "known_limit": "Against measurements of liquid metals on crystals with a gap, this method's works of separation did worse than predicting no change. They are those of ideal, clean faces, and can be many times the measured ones, above all on diamond, SiC and nitrides.", "warnings": ["Nothing tests how far the two crystals would react in time, or whether this interface could be grown. Other faces, endings or oxygen contents can give very different values."], "caution": "Some of these results are doubtful; see the notes after them.", "substrate": {"formula": "Si3N4", "space_group": "P6_3/m", "lattice_lengths_A": [7.597, 7.597, 2.903], "face": "(10-10)", "cells_in_the_ending": 1, "outer_planes_before_relaxing": "Si, N₃ at 0.6 Å, Si at 1.1 Å, Si at 1.5 Å", "on_the_relaxed_bare_face": "each element's outermost atom lies at a depth of 0.0 Å for N and 0.1 Å for Si", "hse06_gap_eV": 5.79, "r2scan_rvv10_gap_without_spin_orbit_coupling_eV": 4.97, "spin_orbit_coupling_included": false, "bare_ionisation_energy_eV": 7.54, "bare_electron_affinity_eV": 1.75}, "film": {"formula": "Zr", "space_group": "P6_3/mmc", "lattice_lengths_A": [3.236, 3.236, 5.14], "face": "(0001)", "cells_in_the_ending": 1, "outer_planes_before_relaxing": "Zr, Zr at 2.6 Å", "note": "The lattice lengths are the unstrained crystal's, and the bare levels the strained film's.", "bare_work_function_eV": 4.27}, "fit": "9 cells of Zr(0001) on 4 of Si₃N₄(10-10), with [1-100] along [0001], in 88.2 Å² and 213 atoms; the film is strained by +4.3% and +3.6% in the plane and −2.6% along its normal", "values": {"electron_barrier_eV": 3.07, "hole_barrier_eV": 2.72, "work_of_separation_J_per_m2": 3.55, "shortest_distance_across_A": 2.11, "interface_dipole_eV": -0.55}, "standard_errors": {}, "definitions": {"electron_barrier_eV": "The substrate's conduction edge less the Fermi level.", "hole_barrier_eV": "The Fermi level less the substrate's valence edge.", "work_of_separation_J_per_m2": "The energy to part the interface into two relaxed slabs, with the film still strained.", "shortest_distance_across_A": "The shortest distance between an atom of the substrate and one of the film.", "interface_dipole_eV": "How far joining raises the film's levels against the substrate's, from where a common vacuum level puts them."}, "search": ["the learned potential PET-MAD, with D3's dispersion, relaxed 32 placings, and has a work of separation of 3.57 J/m² for this one", "Si₃N₄ ends, before relaxing and in one cell of its face, in Si, N₃ at 0.6 Å, Si at 1.1 Å, Si at 1.5 Å", "Zr ends, before relaxing and in one cell of its face, in Zr, Zr at 2.6 Å"], "other_endings": [], "bonding": "shortest distance across 2.11 Å (Zr–N, the film's atom first); contacts within 1.17 times their covalent radii and 0.7 Å of both atoms' shortest: Zr–N 12.5 per nm² at 2.11–2.85 Å, Zr–Si 13.6 per nm² at 2.64–3.25 Å", "structure": {"cell_A": [[-5.805, 0.0, 0.0], [-2.903, -15.194, 0.0], [0.0, 0.0, 43.2]], "symbols": "Si N N N Si Si N N Si Si N N N Si Si N N N Si Si N N Si Si N N N Si Si N N N Si Si N N Si Si N N N Si Si N N N Si Si N N Si Si N N N Si Si N N N Si Si N N Si Si N N N Si Si N N N Si Si N N Si Si N N N Si Si N N N Si Si N N Si Si N N N Si Si N N N Si Si N N Si Si N N N Si Si N N N Si Si N N Si Si N N N Si Si N N N Si Si N N Si Si N N N Si Si N N N Si Si N N Si Si N N N Si Si N N N Si Si N N Si Si N N N Si Zr Zr Zr Zr Zr Zr Zr Zr Zr Zr Zr Zr Zr Zr Zr Zr Zr Zr Zr Zr Zr Zr Zr Zr Zr Zr Zr Zr Zr Zr Zr Zr Zr Zr Zr Zr Zr Zr Zr Zr Zr Zr Zr Zr Zr", "substrate_atoms": 168, "positions_from_the_learned_potential_A": [[-5.08, -0.23, 6.89], [-3.63, -3.8, 6.71], [-3.63, -1.03, 6.83], [-5.08, -6.21, 7.01], [-3.63, -5.27, 7.41], [-3.63, -2.59, 7.78], [-5.08, -2.32, 8.74], [-3.63, -5.25, 9.17], [-5.08, -5.19, 10.11], [-5.08, -2.2, 10.47], [-3.63, -1.36, 10.92], [-5.08, -6.58, 11.13], [-5.08, -3.79, 11.14], [-3.63, -7.38, 11.62], [-5.08, -4.01, 12.86], [-3.63, -0.0, 13.34], [-3.63, -4.82, 13.36], [-5.08, -2.43, 13.56], [-3.63, -1.59, 14.01], [-3.63, -6.22, 14.38], [-5.08, -6.19, 15.33], [-3.63, -1.41, 15.73], [-5.08, -1.38, 16.68], [-5.08, -6.0, 17.05], [-3.63, -5.17, 17.5], [-5.08, -2.78, 17.7], [-5.08, -7.6, 17.73], [-3.63, -3.58, 18.2], [-5.08, -0.22, 19.44], [-3.63, -3.79, 19.91], [-3.63, -1.01, 19.96], [-5.09, -6.23, 20.16], [-3.63, -5.39, 20.56], [-3.63, -2.42, 20.95], [-5.08, -2.38, 21.91], [-3.64, -5.16, 22.29], [-5.11, -5.24, 23.19], [-5.07, -2.38, 23.62], [-3.61, -1.58, 24.13], [-5.17, -6.81, 23.94], [-5.07, -3.95, 24.3], [-3.73, -7.47, 24.64], [-2.18, -0.23, 6.89], [-6.53, -3.8, 6.71], [-0.73, -1.03, 6.83], [-2.18, -6.21, 7.01], [-6.53, -5.27, 7.41], [-0.73, -2.59, 7.78], [-2.18, -2.32, 8.74], [-6.53, -5.25, 9.17], [-2.18, -5.19, 10.11], [-2.18, -2.2, 10.47], [-0.73, -1.36, 10.92], [-2.18, -6.58, 11.13], [-2.18, -3.79, 11.14], [-6.53, -7.38, 11.62], [-2.18, -4.01, 12.86], [-0.73, -0.0, 13.34], [-6.53, -4.82, 13.36], [-2.18, -2.43, 13.56], [-0.73, -1.59, 14.01], [-6.53, -6.22, 14.38], [-2.18, -6.19, 15.33], [-0.73, -1.41, 15.73], [-2.18, -1.38, 16.68], [-2.18, -6.0, 17.05], [-6.53, -5.17, 17.5], [-2.18, -2.78, 17.7], [-2.18, -7.6, 17.73], [-0.73, -3.58, 18.2], [-2.18, -0.22, 19.44], [-6.53, -3.8, 19.91], [-0.73, -1.01, 19.96], [-2.18, -6.23, 20.13], [-6.54, -5.39, 20.56], [-0.72, -2.43, 20.95], [-2.17, -2.42, 21.9], [-6.57, -5.15, 22.28], [-2.2, -5.15, 23.25], [-2.15, -2.39, 23.61], [-0.72, -1.55, 24.14], [-2.25, -6.66, 24.13], [-2.15, -3.91, 24.48], [-6.6, -7.47, 24.73], [-5.08, -7.83, 6.89], [-3.63, -11.4, 6.71], [-3.63, -8.63, 6.83], [-5.08, -13.8, 7.01], [-3.63, -12.86, 7.41], [-3.63, -10.19, 7.78], [-5.08, -9.92, 8.74], [-3.63, -12.85, 9.17], [-5.08, -12.78, 10.11], [-5.08, -9.79, 10.47], [-3.63, -8.96, 10.92], [-5.08, -14.18, 11.13], [-5.08, -11.39, 11.14], [-3.63, -14.98, 11.62], [-5.08, -11.61, 12.86], [-3.63, -7.6, 13.34], [-3.63, -12.42, 13.36], [-5.08, -10.03, 13.56], [-3.63, -9.19, 14.01], [-3.63, -13.82, 14.38], [-5.08, -13.79, 15.33], [-3.63, -9.0, 15.73], [-5.08, -8.97, 16.68], [-5.08, -13.6, 17.05], [-3.63, -12.77, 17.5], [-5.08, -10.37, 17.7], [-5.08, -15.19, 17.73], [-3.63, -11.18, 18.2], [-5.08, -7.81, 19.44], [-3.62, -11.39, 19.93], [-3.63, -8.61, 19.96], [-5.08, -13.82, 20.13], [-3.64, -12.99, 20.58], [-3.62, -10.01, 20.97], [-5.07, -9.96, 21.94], [-3.66, -12.84, 22.32], [-5.11, -12.84, 23.3], [-5.04, -9.96, 23.66], [-3.58, -9.17, 24.23], [-5.19, -14.29, 24.3], [-5.03, -11.51, 24.37], [-3.71, -15.11, 24.78], [-2.18, -7.83, 6.89], [-6.53, -11.4, 6.71], [-6.53, -8.63, 6.83], [-7.98, -13.8, 7.01], [-6.53, -12.86, 7.41], [-6.53, -10.19, 7.78], [-2.18, -9.92, 8.74], [-6.53, -12.85, 9.17], [-7.98, -12.78, 10.11], [-2.18, -9.79, 10.47], [-6.53, -8.96, 10.92], [-7.98, -14.18, 11.13], [-2.18, -11.39, 11.14], [-6.53, -14.98, 11.62], [-7.98, -11.61, 12.86], [-6.53, -7.6, 13.34], [-6.53, -12.42, 13.36], [-2.18, -10.03, 13.56], [-6.53, -9.19, 14.01], [-6.53, -13.82, 14.38], [-7.98, -13.79, 15.33], [-6.53, -9.0, 15.73], [-2.18, -8.97, 16.68], [-7.98, -13.6, 17.05], [-6.53, -12.77, 17.5], [-2.18, -10.37, 17.7], [-7.98, -15.19, 17.73], [-6.53, -11.18, 18.2], [-2.18, -7.81, 19.44], [-6.52, -11.39, 19.93], [-6.53, -8.61, 19.96], [-7.99, -13.82, 20.15], [-6.53, -12.99, 20.57], [-6.52, -10.01, 20.97], [-2.16, -10.0, 21.95], [-6.53, -12.85, 22.31], [-7.99, -12.85, 23.21], [-2.15, -10.02, 23.68], [-6.53, -9.21, 24.3], [-8.08, -14.27, 24.21], [-7.92, -11.58, 24.38], [-6.66, -15.14, 24.79], [-2.63, -2.39, 36.49], [-3.58, -0.7, 34.12], [-2.63, -2.39, 31.56], [-3.41, -0.85, 29.23], [-2.79, -2.41, 26.37], [-5.54, -4.08, 36.49], [-0.68, -2.39, 34.12], [-5.53, -4.07, 31.56], [-0.87, -2.57, 29.06], [-5.76, -4.01, 26.28], [-5.54, -7.46, 36.49], [-6.49, -5.77, 34.12], [-5.53, -7.45, 31.56], [-6.58, -5.62, 29.15], [-5.27, -7.11, 27.04], [-2.63, -5.77, 36.49], [-3.58, -4.08, 34.12], [-2.63, -5.76, 31.56], [-3.83, -4.1, 28.79], [-2.45, -5.74, 26.41], [-5.54, -10.84, 36.49], [-6.49, -9.14, 34.12], [-5.53, -10.83, 31.56], [-6.36, -9.22, 29.04], [-5.88, -10.94, 26.27], [-2.63, -9.15, 36.49], [-3.58, -7.46, 34.12], [-2.63, -9.14, 31.56], [-3.38, -7.39, 29.2], [-2.79, -9.05, 26.72], [-5.54, -14.21, 36.49], [-6.49, -12.52, 34.12], [-5.53, -14.2, 31.56], [-6.6, -12.39, 28.98], [-5.32, -14.31, 26.95], [-2.63, -12.52, 36.49], [-3.58, -10.83, 34.12], [-2.63, -12.51, 31.56], [-3.73, -10.99, 28.81], [-2.69, -12.61, 26.23], [-5.54, -0.71, 36.49], [-3.58, -14.21, 34.12], [-5.53, -0.7, 31.56], [-3.39, -14.11, 29.19], [-5.42, -0.84, 27.1]], "relaxed_positions_A": [[-5.08, -0.23, 6.89], [-3.63, -3.8, 6.71], [-3.63, -1.03, 6.83], [-5.08, -6.21, 7.01], [-3.63, -5.27, 7.41], [-3.63, -2.59, 7.78], [-5.08, -2.32, 8.74], [-3.63, -5.25, 9.17], [-5.08, -5.19, 10.11], [-5.08, -2.2, 10.47], [-3.63, -1.36, 10.92], [-5.08, -6.58, 11.13], [-5.08, -3.79, 11.14], [-3.63, -7.38, 11.62], [-5.08, -4.01, 12.86], [-3.63, 0.0, 13.34], [-3.63, -4.82, 13.36], [-5.08, -2.43, 13.56], [-3.63, -1.59, 14.01], [-3.63, -6.22, 14.38], [-5.08, -6.19, 15.33], [-3.63, -1.41, 15.73], [-5.08, -1.38, 16.68], [-5.08, -6.0, 17.05], [-3.63, -5.17, 17.5], [-5.08, -2.78, 17.7], [-5.08, -7.6, 17.73], [-3.63, -3.58, 18.2], [-5.08, -0.22, 19.44], [-3.64, -3.8, 19.91], [-3.63, -1.02, 19.95], [-5.1, -6.23, 20.14], [-3.64, -5.39, 20.58], [-3.64, -2.43, 20.96], [-5.09, -2.38, 21.92], [-3.65, -5.18, 22.29], [-5.12, -5.23, 23.23], [-5.1, -2.36, 23.66], [-3.63, -1.55, 24.16], [-5.15, -6.78, 24.0], [-5.1, -3.93, 24.32], [-3.72, -7.46, 24.73], [-2.18, -0.23, 6.89], [-6.53, -3.8, 6.71], [-0.73, -1.03, 6.83], [-2.18, -6.21, 7.01], [-6.53, -5.27, 7.41], [-0.73, -2.59, 7.78], [-2.18, -2.32, 8.74], [-6.53, -5.25, 9.17], [-2.18, -5.19, 10.11], [-2.18, -2.2, 10.47], [-0.73, -1.36, 10.92], [-2.18, -6.58, 11.13], [-2.18, -3.79, 11.14], [-6.53, -7.38, 11.62], [-2.18, -4.01, 12.86], [-0.73, 0.0, 13.34], [-6.53, -4.82, 13.36], [-2.18, -2.43, 13.56], [-0.73, -1.59, 14.01], [-6.53, -6.22, 14.38], [-2.18, -6.19, 15.33], [-0.73, -1.41, 15.73], [-2.18, -1.38, 16.68], [-2.18, -6.0, 17.05], [-6.53, -5.17, 17.5], [-2.18, -2.78, 17.7], [-2.18, -7.6, 17.73], [-0.73, -3.58, 18.2], [-2.18, -0.22, 19.44], [-6.53, -3.79, 19.91], [-0.73, -1.02, 19.94], [-2.19, -6.22, 20.12], [-6.55, -5.39, 20.58], [-0.73, -2.43, 20.96], [-2.18, -2.42, 21.91], [-6.58, -5.17, 22.29], [-2.21, -5.16, 23.27], [-2.18, -2.38, 23.62], [-0.76, -1.54, 24.17], [-2.23, -6.64, 24.18], [-2.2, -3.9, 24.46], [-6.58, -7.48, 24.79], [-5.08, -7.83, 6.89], [-3.63, -11.4, 6.71], [-3.63, -8.63, 6.83], [-5.08, -13.8, 7.01], [-3.63, -12.86, 7.41], [-3.63, -10.19, 7.78], [-5.08, -9.92, 8.74], [-3.63, -12.85, 9.17], [-5.08, -12.78, 10.11], [-5.08, -9.79, 10.47], [-3.63, -8.96, 10.92], [-5.08, -14.18, 11.13], [-5.08, -11.39, 11.14], [-3.63, -14.98, 11.62], [-5.08, -11.61, 12.86], [-3.63, -7.6, 13.34], [-3.63, -12.42, 13.36], [-5.08, -10.03, 13.56], [-3.63, -9.19, 14.01], [-3.63, -13.82, 14.38], [-5.08, -13.79, 15.33], [-3.63, -9.0, 15.73], [-5.08, -8.97, 16.68], [-5.08, -13.6, 17.05], [-3.63, -12.77, 17.5], [-5.08, -10.37, 17.7], [-5.08, -15.19, 17.73], [-3.63, -11.18, 18.2], [-5.08, -7.81, 19.44], [-3.62, -11.39, 19.92], [-3.62, -8.62, 19.94], [-5.08, -13.82, 20.12], [-3.64, -12.99, 20.59], [-3.61, -10.02, 20.97], [-5.06, -9.96, 21.93], [-3.65, -12.81, 22.31], [-5.1, -12.79, 23.3], [-5.01, -9.93, 23.65], [-3.55, -9.13, 24.19], [-5.18, -14.25, 24.26], [-4.99, -11.48, 24.38], [-3.75, -15.08, 24.83], [-2.18, -7.83, 6.89], [-6.53, -11.4, 6.71], [-6.53, -8.63, 6.83], [-7.98, -13.8, 7.01], [-6.53, -12.86, 7.41], [-6.53, -10.19, 7.78], [-2.18, -9.92, 8.74], [-6.53, -12.85, 9.17], [-7.98, -12.78, 10.11], [-2.18, -9.79, 10.47], [-6.53, -8.96, 10.92], [-7.98, -14.18, 11.13], [-2.18, -11.39, 11.14], [-6.53, -14.98, 11.62], [-7.98, -11.61, 12.86], [-6.53, -7.6, 13.34], [-6.53, -12.42, 13.36], [-2.18, -10.03, 13.56], [-6.53, -9.19, 14.01], [-6.53, -13.82, 14.38], [-7.98, -13.79, 15.33], [-6.53, -9.0, 15.73], [-2.18, -8.97, 16.68], [-7.98, -13.6, 17.05], [-6.53, -12.77, 17.5], [-2.18, -10.37, 17.7], [-7.98, -15.19, 17.73], [-6.53, -11.18, 18.2], [-2.18, -7.81, 19.44], [-6.52, -11.39, 19.92], [-6.53, -8.62, 19.95], [-7.99, -13.82, 20.13], [-6.53, -12.99, 20.59], [-6.51, -10.02, 20.97], [-2.15, -10.0, 21.94], [-6.53, -12.83, 22.31], [-7.99, -12.84, 23.24], [-2.13, -10.0, 23.68], [-6.5, -9.19, 24.24], [-8.09, -14.3, 24.17], [-7.9, -11.56, 24.38], [-6.64, -15.1, 24.79], [-2.61, -2.32, 36.52], [-3.55, -0.62, 34.16], [-2.6, -2.31, 31.59], [-3.39, -0.81, 29.23], [-2.59, -2.37, 26.4], [-5.51, -4.0, 36.52], [-0.65, -2.31, 34.16], [-5.5, -3.99, 31.59], [-0.76, -2.44, 29.1], [-5.45, -3.97, 26.4], [-5.51, -7.38, 36.52], [-6.46, -5.69, 34.16], [-5.5, -7.37, 31.59], [-6.51, -5.54, 29.16], [-5.28, -7.12, 27.09], [-2.61, -5.69, 36.52], [-3.55, -4.0, 34.16], [-2.6, -5.68, 31.59], [-3.63, -4.04, 28.92], [-2.41, -5.6, 26.39], [-5.51, -10.76, 36.52], [-6.46, -9.06, 34.16], [-5.5, -10.75, 31.59], [-6.42, -9.2, 29.06], [-5.88, -10.86, 26.28], [-2.61, -9.07, 36.52], [-3.55, -7.38, 34.16], [-2.6, -9.06, 31.59], [-3.33, -7.29, 29.23], [-2.86, -8.97, 26.79], [-5.51, -14.13, 36.52], [-6.46, -12.44, 34.16], [-5.5, -14.12, 31.59], [-6.64, -12.36, 28.96], [-5.38, -14.28, 26.96], [-2.61, -12.45, 36.52], [-3.55, -10.75, 34.16], [-2.6, -12.44, 31.59], [-3.78, -10.84, 28.91], [-2.81, -12.41, 26.28], [-5.51, -0.63, 36.52], [-3.55, -14.13, 34.16], [-5.5, -0.62, 31.59], [-3.42, -14.01, 29.21], [-5.33, -0.65, 27.1]], "largest_force_eV_per_A": 0.14}, "notes_on_the_results": {"warnings": ["Alone, the slab of Si₃N₄ has states deep in its gap, as a face that isn't fully reconstructed does. Its bare levels, the dipole and the work may therefore be far from a real surface's, and so may the line-up where the crystals hardly bond."]}, "run_times": ["structure search with the learned potential PET-MAD and D3 (213 atoms): 971 s on 16 vCPUs (AMD EPYC).", "r²SCAN+rVV10 potentials and edges of a bulk crystal in our DFT code (14 atoms): 7 s on 16 vCPUs (AMD EPYC).", "HSE06 band edges of a bulk crystal in our DFT code (14 atoms): 12 s on 16 vCPUs (AMD EPYC).", "r²SCAN+rVV10 relaxation of a slab in our DFT code, 3 runs (45 to 213 atoms): 131 to 2,736 s each on 16 vCPUs (AMD EPYC).", "r²SCAN+rVV10 single point of a slab in our DFT code, 3 runs (45 to 213 atoms): 63 to 359 s each on 16 vCPUs (AMD EPYC)."]}